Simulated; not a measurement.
{"subject": "Diffusion of Si in place of Al, with one Al vacancy, along the Σ3 (112)[1-10] symmetric tilt boundary of RhAl (CsCl type)", "series": ["Vacancies, alone or with a guest, diffusing along the Σ3 (112)[1-10] symmetric tilt boundary of RhAl (CsCl type), in which the moving element changes", "Diffusion of Si in place of Al, with one Al vacancy, along grain boundaries of RhAl (CsCl type), in which the boundary changes"], "method": "Plane-wave PAW r²SCAN, at a cutoff of 450 eV, with no spin–orbit coupling, zero-point energy, tunnelling or entropy. The periodic cell has 192 sites and one defect, 9.9 Å from its images. Its size is fixed, as are the atoms at its second boundary, 14.8 Å away. The perfect crystal's cell has 128 sites, and meshes that are about as dense. A learned potential proposed the defect's forms and the hops between them, some of several atoms at once, within about 4.5 Å of the boundary. An optimiser of ours then relaxed on r²SCAN's forces the forms that might be lowest, and the forms and saddles of the lowest routes, aiming at 0.03 eV/Å, on 4 k-points and with a Gaussian smearing of 0.25 eV. Those runs had no spin. It passed by those of the host's hops that the potential, corrected by the case's DFT results, put about 0.3 eV or more under their route's top. Hops in which atoms pass from site to site in a ring round the cell, or that take an antisite about half its width from the rest of the defect, were left out. Each relaxed hop was traced from end to end, in steps that move no atom by more than about 1 Å, so a short one may have no points but its ends and its top. No frequencies were calculated. Each energy is a single point on 22 k-points, with a search for lower electronic states, extrapolated from a smearing of 0.15 eV. There the program solves a few k-points and interpolates to the rest, and the search's trials take a coarser mesh. The other methods are such single points on r²SCAN's deciding structures, on 22 k-points, scaled to their own volume of RhAl: PBEsol (360 eV, lengths × 0.9977) and RPBE (360 eV, lengths × 1.0142). Lengths, charges and moments are r²SCAN's. A route is a chain of hops that carries Si on without end, at least partly along the named direction, and its migration barrier is its highest point over that defect's lowest form. A guest and its vacancy or extra atom travel together, within about half the cell's width, so routes on which they part are left out. Of the host's atoms only Al was sent from site to site, so forms and routes with antisites weren't sought, though any that turned up count. They could raise or lower the barrier. Each migration barrier counts from the lowest state in its own cell, so where the boundary binds the mover it can have a higher one than the crystal and still carry more.", "known_errors": "In random cases without a gap, a second search, twice as hard and on another potential, changed the easiest direction's value by 0.03 eV on average (2% of the mean value), and by over 0.1 eV in 4 of 32, and the other direction's by 0.02 eV on average (1% of the mean value), and by over 0.1 eV in 3 of 32. In tests, mostly of metals' grain boundaries, a new search in a cell of about twice the area changed the easiest direction's value by 0.15 eV on average (8% of the mean value), and by over 0.1 eV in 7 of 12, and the other direction's by 0.13 eV on average (6% of the mean value), and by over 0.1 eV in 3 of 11. One ordered boundary or interface at 0 K isn't a real one, which is more disordered and has many routes. ", "lab_check": "Too few measurements could be compared to pass or fail our migration barriers in conducting compounds. The mean error of r²SCAN was 1.56 eV for 3 loosely measured activation energies of guests in films of TiN (205% of their size, with all of ours too high). Such measurements disagree widely, and a film may have open gaps between its grains.", "clean_boundary": {"method": "r²SCAN", "crystal": "CsCl type", "sigma": 3, "disorientation_deg": 60.0, "energy_J_m2": 0.646, "excess_volume_A": 0.18, "work_of_separation_J_m2": 3.93, "roomiest_hole_radius_A": 1.9, "roomiest_hole_radius_in_the_bulk_A": 1.67, "repeat_in_coincidence_cells": 1, "found_by": "A search of 1,212 trials on interatomic potentials, ranked by the learned PET-MAD, varied the grains' slide, the boundary's number of atoms and its repeat, at the crystal's composition. r²SCAN relaxed the lowest candidates, and this is the lowest of those that ended soundly, or the simplest that ties with it."}, "in_the_perfect_crystal": [{"defect": "Si in place of Al, with one Al vacancy", "searched": {"PET-MAD": {"starts": 20, "forms": 4, "paths": 5}, "r²SCAN": {"forms": 2, "paths": 2}}, "forms": [{"form": "A", "Si": {"neighbours_A": {"Rh": [2.49, 2.49, 2.49, 2.49, 2.58, 2.58, 2.58, 2.58], "Al": [2.99, 2.99, 2.99, 2.99, 3.08]}, "next_atom_beyond_those_A": 4.11, "Voronoi_volume_A3": 13.0, "from_the_nearest_Al_site_A": 0.08, "Bader_charge_e": 0.7}, "emptiest_Al_site_before_it_was_emptied": {"neighbours_A": {"Rh": [2.58, 2.58, 2.58, 2.58, 2.58, 2.58, 2.58, 2.58], "Al": [2.98, 2.98, 2.98, 2.98, 2.98, 2.98]}, "next_atom_beyond_those_A": 4.21, "Voronoi_volume_A3": 13.2}, "nearest_atom_to_that_site_now_A": 2.57, "Si_to_that_A": 2.9, "over_the_lowest_form_eV": {"r²SCAN": 0.0}}, {"form": "B", "Si": {"neighbours_A": {"Rh": [2.5, 2.5, 2.54, 2.54, 2.54, 2.54, 2.55, 2.55], "Al": [2.99, 2.99, 2.99, 2.99, 3.02, 3.02]}, "next_atom_beyond_those_A": 4.19, "Voronoi_volume_A3": 12.7, "from_the_nearest_Al_site_A": 0.03, "Bader_charge_e": 0.71}, "emptiest_Al_site_before_it_was_emptied": {"neighbours_A": {"Rh": [2.58, 2.58, 2.58, 2.58, 2.58, 2.58, 2.58, 2.58], "Al": [2.98, 2.98, 2.98, 2.98, 2.98, 2.98]}, "next_atom_beyond_those_A": 4.21, "Voronoi_volume_A3": 13.2}, "nearest_atom_to_that_site_now_A": 2.58, "Si_to_that_A": 4.19, "over_the_lowest_form_eV": {"r²SCAN": 0.22}}], "main_hops": [{"hop": 1, "between_forms": ["A", "A"], "atoms_that_move_A": [["Si", 2.82]], "Si_at_the_top": {"neighbours_A": {"Rh": [2.22, 2.22, 2.22, 2.22]}, "next_atom_beyond_those_A": 3.32, "Voronoi_volume_A3": 16.3, "Bader_charge_e": 1.59}, "top_over_its_two_ends_eV": {"r²SCAN": [1.79, 1.79]}, "top_over_the_lowest_form_eV": {"r²SCAN": 1.79}}, {"hop": 2, "between_forms": ["A", "B"], "atoms_that_move_A": [["Al", 2.86]], "Al_at_the_top": {"neighbours_A": {"Rh": [2.28, 2.28, 2.29, 2.29]}, "next_atom_beyond_those_A": 3.26, "Voronoi_volume_A3": 16.9, "Bader_charge_e": 2.05}, "top_over_its_two_ends_eV": {"r²SCAN": [2.35, 2.14]}, "top_over_the_lowest_form_eV": {"r²SCAN": 2.35}}], "lowest_route_in_any_direction": {"hops_in_a_repeat": 5, "repeat_A": 2.98, "highest_hop": 2, "migration_barrier_eV": {"r²SCAN": 2.35, "PBEsol": 2.27, "RPBE": 2.07}}}], "at_the_boundary": [{"defect": "Si in place of Al, with one Al vacancy", "searched": {"PET-MAD": {"starts": 76, "forms": 52, "paths": 97}, "r²SCAN": {"forms": 17, "paths": 12, "further_tops_looked_at": 5}}, "forms": [{"form": "A", "Si": {"height_A": 2.43, "neighbours_A": {"Rh": [2.42, 2.46, 2.49, 2.52, 2.54, 2.61, 2.63, 2.63], "Al": [2.95, 3.02, 3.03, 3.05, 3.12]}, "next_atom_beyond_those_A": 4.1, "Voronoi_volume_A3": 13.1, "from_the_nearest_Al_site_A": 0.1, "Bader_charge_e": 0.74}, "emptiest_Al_site_before_it_was_emptied": {"height_A": 1.34, "neighbours_A": {"Rh": [2.56, 2.56, 2.56, 2.57, 2.6, 2.64, 2.64], "Al": [2.68, 2.93, 2.93, 2.96, 3.03, 3.03]}, "next_atom_beyond_those_A": 3.73, "Voronoi_volume_A3": 13.7}, "nearest_atom_to_that_site_now_A": 2.33, "Si_to_that_A": 2.84, "over_the_lowest_form_eV": {"r²SCAN": 0.0}}, {"form": "B", "Si": {"height_A": 3.64, "neighbours_A": {"Rh": [2.4, 2.48, 2.49, 2.49, 2.59, 2.59, 2.6, 2.6], "Al": [2.99, 2.99, 3.01, 3.01, 3.11]}, "next_atom_beyond_those_A": 4.12, "Voronoi_volume_A3": 13.0, "from_the_nearest_Al_site_A": 0.09, "Bader_charge_e": 0.75}, "emptiest_Al_site_before_it_was_emptied": {"height_A": 1.34, "neighbours_A": {"Rh": [2.56, 2.56, 2.56, 2.57, 2.6, 2.64, 2.64], "Al": [2.68, 2.93, 2.93, 2.96, 3.03, 3.03]}, "next_atom_beyond_those_A": 3.73, "Voronoi_volume_A3": 13.7}, "nearest_atom_to_that_site_now_A": 2.33, "Si_to_that_A": 2.87, "over_the_lowest_form_eV": {"r²SCAN": 0.01}}, {"form": "C", "Si": {"height_A": 1.37, "neighbours_A": {"Rh": [2.49, 2.5, 2.51, 2.51, 2.51, 2.55, 2.59], "Al": [2.68, 2.93, 2.95, 2.95, 3.05, 3.09]}, "next_atom_beyond_those_A": 3.72, "Voronoi_volume_A3": 13.0, "from_the_nearest_Al_site_A": 0.03, "Bader_charge_e": 0.55}, "emptiest_Al_site_before_it_was_emptied": {"height_A": 1.34, "neighbours_A": {"Rh": [2.56, 2.56, 2.56, 2.57, 2.6, 2.64, 2.64], "Al": [2.68, 2.93, 2.93, 2.96, 3.03, 3.03]}, "next_atom_beyond_those_A": 3.73, "Voronoi_volume_A3": 13.7}, "nearest_atom_to_that_site_now_A": 2.31, "Si_to_that_A": 4.21, "over_the_lowest_form_eV": {"r²SCAN": 0.05}}, {"form": "D", "Si": {"height_A": 2.45, "neighbours_A": {"Rh": [2.44, 2.48, 2.49, 2.51, 2.57, 2.57, 2.59, 2.59], "Al": [2.96, 3.02, 3.03, 3.05, 3.05, 3.13]}, "next_atom_beyond_those_A": 4.19, "Voronoi_volume_A3": 12.8, "from_the_nearest_Al_site_A": 0.04, "Bader_charge_e": 0.76}, "emptiest_Al_site_before_it_was_emptied": {"height_A": 1.34, "neighbours_A": {"Rh": [2.56, 2.56, 2.56, 2.57, 2.6, 2.64, 2.64], "Al": [2.68, 2.93, 2.93, 2.96, 3.03, 3.03]}, "next_atom_beyond_those_A": 3.73, "Voronoi_volume_A3": 13.7}, "nearest_atom_to_that_site_now_A": 2.24, "Si_to_that_A": 4.65, "over_the_lowest_form_eV": {"r²SCAN": 0.19}}, {"form": "E", "Si": {"height_A": 1.41, "neighbours_A": {"Rh": [2.43, 2.46, 2.47, 2.54, 2.56, 2.61, 2.62], "Al": [2.69, 2.92, 2.96]}, "next_atom_beyond_those_A": 3.1, "Voronoi_volume_A3": 13.4, "from_the_nearest_Al_site_A": 0.13, "Bader_charge_e": 0.54}, "emptiest_Al_site_before_it_was_emptied": {"height_A": 2.48, "neighbours_A": {"Rh": [2.53, 2.53, 2.57, 2.59, 2.62, 2.62, 2.62, 2.62], "Al": [2.93, 2.93, 2.99, 2.99, 3.01, 3.03]}, "next_atom_beyond_those_A": 4.21, "Voronoi_volume_A3": 13.3}, "nearest_atom_to_that_site_now_A": 2.5, "Si_to_that_A": 2.81, "over_the_lowest_form_eV": {"r²SCAN": 0.21}}, {"form": "F", "Si": {"height_A": 2.52, "neighbours_A": {"Rh": [2.43, 2.49, 2.52, 2.53, 2.53, 2.55, 2.61, 2.63], "Al": [2.94, 3.01, 3.02, 3.04, 3.05]}, "next_atom_beyond_those_A": 4.12, "Voronoi_volume_A3": 13.0, "from_the_nearest_Al_site_A": 0.07, "Bader_charge_e": 0.72}, "emptiest_Al_site_before_it_was_emptied": {"height_A": 3.73, "neighbours_A": {"Rh": [2.5, 2.57, 2.59, 2.59, 2.59, 2.59, 2.59, 2.59], "Al": [2.96, 2.97, 2.97, 2.99, 2.99, 3.0]}, "next_atom_beyond_those_A": 4.16, "Voronoi_volume_A3": 13.2}, "nearest_atom_to_that_site_now_A": 2.47, "Si_to_that_A": 2.92, "over_the_lowest_form_eV": {"r²SCAN": 0.29}}, {"form": "G", "Si": {"height_A": 3.7, "neighbours_A": {"Rh": [2.39, 2.5, 2.51, 2.51, 2.56, 2.58, 2.58, 2.59], "Al": [2.97, 2.99, 3.01, 3.02, 3.08]}, "next_atom_beyond_those_A": 4.06, "Voronoi_volume_A3": 12.9, "from_the_nearest_Al_site_A": 0.06, "Bader_charge_e": 0.75}, "emptiest_Al_site_before_it_was_emptied": {"height_A": 2.48, "neighbours_A": {"Rh": [2.53, 2.53, 2.57, 2.59, 2.62, 2.62, 2.62, 2.62], "Al": [2.93, 2.93, 2.99, 2.99, 3.01, 3.03]}, "next_atom_beyond_those_A": 4.21, "Voronoi_volume_A3": 13.3}, "nearest_atom_to_that_site_now_A": 2.5, "Si_to_that_A": 2.93, "over_the_lowest_form_eV": {"r²SCAN": 0.32}}, {"form": "H", "Si": {"height_A": 2.45, "neighbours_A": {"Rh": [2.44, 2.45, 2.5, 2.51, 2.58, 2.59, 2.59, 2.59], "Al": [2.96, 2.96, 3.03, 3.03, 3.05, 3.08]}, "next_atom_beyond_those_A": 4.18, "Voronoi_volume_A3": 12.7, "from_the_nearest_Al_site_A": 0.05, "Bader_charge_e": 0.77}, "emptiest_Al_site_before_it_was_emptied": {"height_A": 2.48, "neighbours_A": {"Rh": [2.53, 2.53, 2.57, 2.59, 2.62, 2.62, 2.62, 2.62], "Al": [2.93, 2.93, 2.99, 2.99, 3.01, 3.03]}, "next_atom_beyond_those_A": 4.21, "Voronoi_volume_A3": 13.3}, "nearest_atom_to_that_site_now_A": 2.53, "Si_to_that_A": 4.93, "over_the_lowest_form_eV": {"r²SCAN": 0.57}}, {"form": "I", "Si": {"height_A": 3.7, "neighbours_A": {"Rh": [2.42, 2.51, 2.53, 2.54, 2.55, 2.55, 2.56, 2.56], "Al": [2.97, 2.99, 3.0, 3.01, 3.01, 3.04]}, "next_atom_beyond_those_A": 4.14, "Voronoi_volume_A3": 12.7, "from_the_nearest_Al_site_A": 0.03, "Bader_charge_e": 0.75}, "emptiest_Al_site_before_it_was_emptied": {"height_A": 0.0, "neighbours_A": {"Rh": [2.57, 2.59, 2.65, 2.65, 2.66, 2.66, 2.66, 2.66], "Al": [3.03, 3.03, 3.03, 3.03, 3.03, 3.03]}, "next_atom_beyond_those_A": 4.21, "Voronoi_volume_A3": 14.2}, "nearest_atom_to_that_site_now_A": 2.6, "Si_to_that_A": 4.25, "over_the_lowest_form_eV": {"r²SCAN": 0.88}}], "main_hops": [{"hop": 1, "between_forms": ["A", "E"], "atoms_that_move_A": [["Si", 2.72]], "Si_at_the_top": {"height_A": 1.77, "neighbours_A": {"Rh": [2.21, 2.24, 2.25, 2.3]}, "next_atom_beyond_those_A": 3.21, "Voronoi_volume_A3": 16.5, "Bader_charge_e": 1.44}, "top_over_its_two_ends_eV": {"r²SCAN": [1.39, 1.18]}, "top_over_the_lowest_form_eV": {"r²SCAN": 1.39}}, {"hop": 2, "between_forms": ["D", "H"], "atoms_that_move_A": [["Al", 2.78]], "Al_at_the_top": {"height_A": 1.73, "neighbours_A": {"Rh": [2.3, 2.34, 2.34, 2.37]}, "next_atom_beyond_those_A": 3.15, "Voronoi_volume_A3": 17.3, "Bader_charge_e": 1.99}, "top_over_its_two_ends_eV": {"r²SCAN": [1.74, 1.37]}, "top_over_the_lowest_form_eV": {"r²SCAN": 1.94}}, {"hop": 3, "between_forms": ["F", "G"], "atoms_that_move_A": [["Si", 2.86]], "Si_at_the_top": {"height_A": 3.12, "neighbours_A": {"Rh": [2.18, 2.22, 2.23, 2.23]}, "next_atom_beyond_those_A": 3.26, "Voronoi_volume_A3": 16.3, "Bader_charge_e": 1.6}, "top_over_its_two_ends_eV": {"r²SCAN": [1.8, 1.76]}, "top_over_the_lowest_form_eV": {"r²SCAN": 2.08}}, {"hop": 4, "between_forms": ["H", "one that isn't listed"], "atoms_that_move_A": [["Al", 2.89]], "Al_at_the_top": {"height_A": 1.22, "neighbours_A": {"Rh": [2.32, 2.32, 2.32, 2.37]}, "next_atom_beyond_those_A": 3.13, "Voronoi_volume_A3": 17.6, "Bader_charge_e": 1.99}, "top_over_the_lowest_form_eV": {"r²SCAN": 2.35}}, {"hop": 5, "between_forms": ["one that isn't listed", "one that isn't listed"], "atoms_that_move_A": [["Al", 2.89]], "Al_at_the_top": {"height_A": 3.05, "neighbours_A": {"Rh": [2.29, 2.29, 2.35, 2.36]}, "next_atom_beyond_those_A": 2.99, "Voronoi_volume_A3": 17.1, "Bader_charge_e": 2.05}, "top_over_the_lowest_form_eV": {"r²SCAN": 2.36}}, {"hop": 6, "between_forms": ["G", "I"], "atoms_that_move_A": [["Al", 2.92]], "Al_at_the_top": {"height_A": 1.28, "neighbours_A": {"Rh": [2.3, 2.31, 2.32, 2.38]}, "next_atom_beyond_those_A": 3.08, "Voronoi_volume_A3": 17.5, "Bader_charge_e": 2.0}, "top_over_its_two_ends_eV": {"r²SCAN": [2.11, 1.55]}, "top_over_the_lowest_form_eV": {"r²SCAN": 2.43}}], "lowest_route_along_[1-10]": {"hops_in_a_repeat": 14, "repeat_A": {"[1-10]": 4.21, "[11-1]": 0.0}, "highest_hop": 2, "migration_barrier_eV": {"r²SCAN": 1.94, "PBEsol": 1.86, "RPBE": 1.67}}, "lowest_route_along_[11-1]": {"hops_in_a_repeat": 14, "repeat_A": {"[1-10]": 4.21, "[11-1]": 5.16}, "highest_hop": 6, "migration_barrier_eV": {"r²SCAN": 2.43, "PBEsol": 2.42, "RPBE": 2.13}}}], "result": {"in the perfect crystal": {"migration_barrier_eV": {"r²SCAN": 2.35, "PBEsol": 2.27, "RPBE": 2.07}}, "along [1-10]": {"migration_barrier_eV": {"r²SCAN": 1.94, "PBEsol": 1.86, "RPBE": 1.67}}, "along [11-1]": {"migration_barrier_eV": {"r²SCAN": 2.43, "PBEsol": 2.42, "RPBE": 2.13}}, "segregation_energy_eV_negative_if_bound": {"r²SCAN": 0.01, "PBEsol": -0.01, "RPBE": 0.03}, "easiest_top_over_the_lowest_state_in_the_perfect_crystal_eV": {"r²SCAN": 1.95, "PBEsol": 1.86, "RPBE": 1.7}, "easiest_direction_less_the_perfect_crystal_eV": {"r²SCAN": -0.42, "PBEsol": -0.41, "RPBE": -0.4}, "agreement": "The methods agree on the sign. In r²SCAN, PBEsol and RPBE the migration barrier is lower along the boundary. They span 0.02 eV, or 5% of the largest.", "with_the_segregation_energy_counted": {"about": "That difference plus the segregation energy is the change in the activation energy of the flux that this defect carries, while it's dilute and in equilibrium with the perfect crystal. A strongly bound one soon fills its sites, and then gains less. Another defect may carry more.", "easiest_direction_less_the_perfect_crystal_eV": {"r²SCAN": -0.4, "PBEsol": -0.42, "RPBE": -0.37}, "agreement": "The methods agree on the sign. In r²SCAN, PBEsol and RPBE that flux has a lower activation energy along the boundary. They span 0.05 eV, or 12% of the largest."}, "log10_rates": {"about": "The common logarithm of (kT/h) exp(−E/kT), per second, with that migration barrier as E. The prefactor is assumed, and entropies and correlation are left out, so it may be off by a few powers of ten. It's for a defect that is already there.", "at_100_C": {"easiest direction": {"r²SCAN": -13.3, "PBEsol": -12.2, "RPBE": -9.7, "spread": 3.6}, "perfect crystal": {"r²SCAN": -18.8, "PBEsol": -17.8, "RPBE": -15.1, "spread": 3.7}}, "at_400_C": {"easiest direction": {"r²SCAN": -1.4, "PBEsol": -0.8, "RPBE": 0.6, "spread": 2.0}, "perfect crystal": {"r²SCAN": -4.4, "PBEsol": -3.8, "RPBE": -2.4, "spread": 2.0}}}}, "structures": {"of": "Si in place of Al, with one Al vacancy, at the boundary, relaxed in r²SCAN", "cell_A": [[8.4246, 5.159, 0.0], [-8.4246, 5.159, 0.0], [0.0, 0.0, 29.5467]], "boundary_at_z_A": 14.77, "symbols": "Rh Rh Rh Rh Rh Rh Rh Rh Rh Rh Rh Rh Al Al Al Al Al Al Al Al Al Al Al Al Rh Rh Rh Rh Rh Rh Rh Rh Rh Rh Rh Rh Rh Rh Rh Rh Rh Rh Rh Rh Rh Rh Rh Rh Rh Rh Rh Rh Rh Rh Rh Rh Rh Rh Rh Rh Rh Rh Rh Rh Rh Rh Rh Rh Rh Rh Rh Rh Rh Rh Rh Rh Rh Rh Rh Rh Rh Rh Rh Rh Rh Rh Rh Rh Rh Rh Rh Rh Rh Rh Rh Rh Rh Rh Rh Rh Rh Rh Rh Rh Rh Rh Rh Rh Al Al Al Al Al Al Al Al Al Al Al Al Al Al Al Al Al Al Al Al Al Al Al Al Al Al Al Al Al Al Al Al Al Al Al Al Al Al Al Al Al Al Al Al Al Al Al Al Al Al Al Al Al Al Al Al Al Al Al Al Al Al Al Al Al Al Al Al Al Al Al Al Al Al Al Al Al Al Al Al Al Al Si", "lowest_form_A": [[-2.11, 7.79, 0.0], [-4.21, 9.49, 1.37], [-4.21, 9.49, 28.17], [2.11, 2.63, 0.0], [0.0, 4.33, 1.37], [0.0, 4.33, 28.17], [2.11, 7.79, 0.0], [0.0, 9.49, 1.37], [0.0, 9.49, 28.17], [6.32, 7.79, 0.0], [4.21, 9.49, 1.37], [4.21, 9.49, 28.17], [-2.11, 5.2, 0.0], [-4.21, 6.93, 1.34], [-4.21, 6.93, 28.21], [2.11, 0.04, 0.0], [0.0, 1.77, 1.34], [0.0, 1.77, 28.21], [2.11, 5.2, 0.0], [0.0, 6.93, 1.34], [0.0, 6.93, 28.21], [6.32, 5.2, 0.0], [4.21, 6.93, 1.34], [4.21, 6.93, 28.21], [-2.1, 6.06, 2.52], [-4.21, 7.75, 3.78], [-2.1, 9.48, 4.96], [-4.21, 6.03, 6.2], [-2.1, 7.74, 7.41], [-4.21, 9.47, 8.62], [-2.08, 6.03, 9.88], [-4.17, 7.73, 11.03], [-2.1, 9.39, 12.27], [-4.14, 6.06, 13.39], [-2.0, 7.67, 14.76], [-4.21, 5.99, 16.11], [-2.12, 9.41, 17.24], [-4.21, 7.72, 18.5], [-2.1, 6.0, 19.71], [-4.21, 9.45, 20.93], [-2.1, 7.73, 22.14], [-4.21, 6.02, 23.35], [-2.1, 9.46, 24.58], [-4.21, 7.75, 25.76], [-2.11, 6.05, 27.03], [2.11, 0.9, 2.52], [0.0, 2.6, 3.78], [2.11, 4.32, 4.96], [0.0, 0.87, 6.19], [2.11, 2.59, 7.41], [0.01, 4.31, 8.61], [2.1, 0.86, 9.84], [0.0, 2.57, 11.01], [2.11, 4.3, 12.28], [0.0, 0.86, 13.4], [2.01, 2.51, 14.79], [-0.0, 0.82, 16.14], [2.13, 4.26, 17.25], [0.0, 2.56, 18.53], [2.11, 0.84, 19.71], [0.01, 4.29, 20.93], [2.11, 2.57, 22.14], [0.0, 0.85, 23.36], [2.11, 4.31, 24.58], [0.0, 2.59, 25.76], [2.11, 0.89, 27.03], [2.11, 6.06, 2.52], [0.0, 7.76, 3.78], [2.11, 9.48, 4.97], [0.0, 6.03, 6.19], [2.11, 7.75, 7.4], [0.0, 9.47, 8.61], [2.12, 6.03, 9.82], [-0.02, 7.72, 11.02], [2.12, 9.45, 12.27], [-0.05, 6.04, 13.37], [2.11, 7.7, 14.77], [0.02, 5.98, 16.12], [2.11, 9.42, 17.28], [0.0, 7.71, 18.53], [2.11, 6.0, 19.71], [0.0, 9.45, 20.93], [2.11, 7.73, 22.15], [0.0, 6.01, 23.36], [2.11, 9.46, 24.58], [0.0, 7.75, 25.76], [2.11, 6.05, 27.03], [6.32, 6.06, 2.52], [4.21, 7.76, 3.78], [6.32, 9.48, 4.97], [4.22, 6.03, 6.18], [6.32, 7.75, 7.4], [4.22, 9.48, 8.61], [6.32, 6.02, 9.83], [4.22, 7.74, 11.0], [6.33, 9.48, 12.26], [4.22, 6.04, 13.41], [6.33, 7.7, 14.77], [4.22, 5.96, 16.11], [6.32, 9.42, 17.28], [4.22, 7.72, 18.53], [6.32, 6.0, 19.71], [4.22, 9.45, 20.93], [6.32, 7.73, 22.15], [4.21, 6.01, 23.36], [6.32, 9.46, 24.58], [4.21, 7.75, 25.76], [6.32, 6.05, 27.03], [-2.1, 8.62, 2.49], [-4.21, 5.18, 3.74], [-2.1, 6.89, 4.96], [-4.21, 8.61, 6.19], [-2.1, 5.17, 7.41], [-4.2, 6.89, 8.65], [-2.11, 8.61, 9.83], [-4.2, 10.28, 11.11], [-2.1, 10.26, 14.73], [-4.21, 8.54, 15.76], [-2.11, 6.86, 17.23], [-4.21, 10.28, 18.46], [-2.11, 8.58, 19.69], [-4.21, 6.87, 20.91], [-2.1, 5.15, 22.14], [-4.21, 8.6, 23.36], [-2.1, 6.88, 24.59], [-4.21, 5.17, 25.81], [-2.11, 8.62, 27.06], [2.11, 3.46, 2.49], [0.0, 0.02, 3.73], [2.11, 1.73, 4.96], [0.01, 3.45, 6.19], [2.11, 0.01, 7.41], [0.0, 1.72, 8.61], [2.13, 3.44, 9.86], [0.05, 5.13, 11.05], [2.15, 1.76, 12.33], [0.01, 3.43, 13.43], [2.11, 5.11, 14.73], [0.0, 3.39, 16.11], [2.12, 1.7, 17.24], [0.02, 5.13, 18.48], [2.12, 3.42, 19.69], [0.0, 1.7, 20.93], [2.11, -0.0, 22.14], [0.0, 3.44, 23.36], [2.11, 1.72, 24.59], [0.0, 0.01, 25.81], [2.11, 3.46, 27.06], [2.11, 8.62, 2.49], [0.0, 5.18, 3.73], [2.11, 6.89, 4.95], [0.0, 8.61, 6.19], [2.11, 5.17, 7.4], [0.01, 6.88, 8.62], [2.1, 8.6, 9.85], [-0.02, 10.3, 11.07], [2.12, 6.87, 12.3], [0.03, 8.6, 13.44], [2.13, 10.29, 14.76], [0.01, 8.55, 16.11], [2.12, 6.84, 17.23], [-0.01, 10.28, 18.48], [2.11, 8.58, 19.7], [0.0, 6.86, 20.93], [2.11, 5.15, 22.14], [0.0, 8.6, 23.36], [2.11, 6.88, 24.59], [0.0, 5.17, 25.81], [2.11, 8.62, 27.06], [6.32, 8.62, 2.49], [4.22, 5.18, 3.73], [6.32, 6.89, 4.95], [4.22, 8.62, 6.19], [6.32, 5.17, 7.4], [4.22, 6.88, 8.61], [6.33, 8.61, 9.84], [4.21, 10.32, 11.06], [6.32, 6.87, 12.3], [4.23, 8.59, 13.43], [6.32, 10.27, 14.79], [4.22, 8.54, 16.1], [6.32, 6.84, 17.24], [4.22, 10.3, 18.48], [6.32, 8.58, 19.7], [4.22, 6.86, 20.93], [6.32, 5.15, 22.14], [4.21, 8.6, 23.36], [6.32, 6.88, 24.59], [4.21, 5.17, 25.81], [6.32, 8.62, 27.06], [-2.14, 6.93, 12.35]], "top_of_the_easiest_route_A": [[-2.11, 7.79, 0.0], [-4.21, 9.49, 1.37], [-4.21, 9.49, 28.17], [2.11, 2.63, 0.0], [0.0, 4.33, 1.37], [0.0, 4.33, 28.17], [2.11, 7.79, 0.0], [0.0, 9.49, 1.37], [0.0, 9.49, 28.17], [6.32, 7.79, 0.0], [4.21, 9.49, 1.37], [4.21, 9.49, 28.17], [-2.11, 5.2, 0.0], [-4.21, 6.93, 1.34], [-4.21, 6.93, 28.21], [2.11, 0.04, 0.0], [0.0, 1.77, 1.34], [0.0, 1.77, 28.21], [2.11, 5.2, 0.0], [0.0, 6.93, 1.34], [0.0, 6.93, 28.21], [6.32, 5.2, 0.0], [4.21, 6.93, 1.34], [4.21, 6.93, 28.21], [-2.1, 6.06, 2.51], [-4.21, 7.76, 3.78], [-2.1, 9.48, 4.96], [-4.2, 6.03, 6.18], [-2.09, 7.75, 7.39], [-4.2, 9.48, 8.6], [-2.08, 6.04, 9.86], [-4.16, 7.75, 11.02], [-2.1, 9.41, 12.24], [-4.1, 6.08, 13.34], [-1.91, 7.7, 14.53], [-4.35, 5.72, 16.04], [-2.05, 9.52, 17.33], [-4.26, 7.71, 18.6], [-2.11, 5.98, 19.73], [-4.21, 9.45, 20.96], [-2.11, 7.73, 22.16], [-4.22, 6.01, 23.37], [-2.11, 9.46, 24.6], [-4.21, 7.74, 25.77], [-2.11, 6.05, 27.04], [2.11, 0.9, 2.51], [0.01, 2.6, 3.78], [2.11, 4.32, 4.96], [0.01, 0.87, 6.18], [2.12, 2.59, 7.39], [0.02, 4.32, 8.6], [2.12, 0.87, 9.83], [0.02, 2.58, 11.0], [2.15, 4.28, 12.28], [0.01, 0.86, 13.38], [2.03, 2.52, 14.74], [0.01, 0.85, 16.15], [2.09, 4.27, 17.29], [0.0, 2.55, 18.55], [2.1, 0.83, 19.73], [0.0, 4.28, 20.94], [2.11, 2.56, 22.16], [-0.0, 0.85, 23.37], [2.1, 4.3, 24.59], [-0.0, 2.59, 25.77], [2.11, 0.89, 27.04], [2.11, 6.06, 2.51], [0.0, 7.76, 3.78], [2.11, 9.48, 4.96], [0.01, 6.03, 6.18], [2.12, 7.75, 7.39], [0.02, 9.47, 8.6], [2.13, 6.03, 9.82], [-0.01, 7.74, 11.0], [2.15, 9.45, 12.25], [0.0, 6.02, 13.33], [2.12, 7.69, 14.76], [-0.02, 5.99, 16.11], [2.07, 9.38, 17.3], [-0.0, 7.7, 18.55], [2.1, 5.98, 19.74], [-0.01, 9.45, 20.96], [2.1, 7.72, 22.16], [-0.01, 6.01, 23.37], [2.1, 9.46, 24.59], [-0.0, 7.74, 25.77], [2.1, 6.05, 27.04], [6.32, 6.06, 2.51], [4.22, 7.76, 3.78], [6.33, 9.48, 4.96], [4.22, 6.03, 6.18], [6.33, 7.75, 7.39], [4.23, 9.48, 8.6], [6.33, 6.03, 9.82], [4.23, 7.75, 11.01], [6.34, 9.48, 12.25], [4.24, 6.0, 13.42], [6.35, 7.69, 14.76], [4.21, 5.96, 16.13], [6.3, 9.4, 17.27], [4.2, 7.69, 18.56], [6.31, 6.0, 19.75], [4.19, 9.43, 20.94], [6.31, 7.73, 22.16], [4.21, 6.01, 23.38], [6.32, 9.46, 24.59], [4.21, 7.75, 25.77], [6.32, 6.05, 27.04], [-2.1, 8.62, 2.48], [-4.21, 5.18, 3.73], [-2.1, 6.89, 4.95], [-4.2, 8.62, 6.18], [-2.09, 5.17, 7.39], [-4.2, 6.9, 8.62], [-2.09, 8.63, 9.81], [-4.19, 10.32, 11.07], [-4.22, 8.61, 13.69], [-2.07, 10.28, 14.79], [-3.17, 7.64, 16.5], [-4.22, 10.26, 18.47], [-2.11, 8.55, 19.69], [-4.2, 6.84, 20.95], [-2.11, 5.15, 22.13], [-4.21, 8.6, 23.37], [-2.11, 6.88, 24.6], [-4.21, 5.17, 25.82], [-2.11, 8.62, 27.06], [2.11, 3.46, 2.48], [0.01, 0.02, 3.73], [2.12, 1.74, 4.95], [0.01, 3.46, 6.18], [2.12, 0.02, 7.39], [0.02, 1.73, 8.6], [2.13, 3.45, 9.84], [0.05, 5.14, 11.03], [2.14, 1.73, 12.3], [0.01, 3.43, 13.44], [2.07, 5.11, 14.82], [0.01, 3.4, 16.13], [2.15, 1.72, 17.22], [-0.03, 5.15, 18.46], [2.09, 3.43, 19.71], [-0.0, 1.7, 20.94], [2.1, -0.01, 22.15], [-0.0, 3.44, 23.36], [2.1, 1.72, 24.6], [-0.0, 0.01, 25.82], [2.11, 3.46, 27.06], [2.11, 8.62, 2.48], [0.01, 5.18, 3.73], [2.11, 6.89, 4.95], [0.01, 8.62, 6.18], [2.12, 5.17, 7.39], [0.02, 6.89, 8.6], [2.12, 8.61, 9.83], [0.01, 10.32, 11.05], [2.14, 6.87, 12.3], [0.1, 8.62, 13.42], [2.04, 10.27, 14.75], [-0.03, 8.52, 16.14], [2.08, 6.83, 17.25], [0.02, 10.29, 18.52], [2.08, 8.56, 19.71], [-0.01, 6.85, 20.93], [2.1, 5.14, 22.16], [-0.0, 8.6, 23.37], [2.1, 6.88, 24.6], [-0.0, 5.17, 25.82], [2.1, 8.62, 27.06], [6.32, 8.62, 2.48], [4.22, 5.18, 3.73], [6.33, 6.89, 4.95], [4.22, 8.62, 6.18], [6.33, 5.18, 7.39], [4.23, 6.89, 8.61], [6.34, 8.61, 9.83], [4.22, 10.32, 11.03], [6.32, 6.88, 12.29], [4.24, 8.61, 13.47], [6.33, 10.28, 14.83], [4.21, 8.41, 16.14], [6.31, 6.89, 17.26], [4.23, 10.3, 18.48], [6.31, 8.59, 19.7], [4.2, 6.85, 20.95], [6.31, 5.15, 22.16], [4.21, 8.6, 23.36], [6.32, 6.88, 24.6], [4.21, 5.17, 25.82], [6.32, 8.62, 27.06], [-2.08, 6.87, 12.24]]}, "run_times": ["search for forms and paths on the learned potential PET-MAD (191 atoms): 966 s on 16 vCPUs (AMD EPYC).", "r²SCAN relaxations of forms, paths and saddles in the DFT code, 18 runs (191 atoms): 9 to 71 s each on one H100.", "force constants on the learned potential PET-MAD, from which DFT's optimiser starts, 15 runs (191 atoms): 37 to 316 s each on 8 vCPUs (AMD EPYC, Intel Xeon).", "search for forms and paths on the learned potential PET-MAD, 12 runs (127 to 191 atoms): 2 to 201 s each on 8 vCPUs (AMD EPYC, Intel Xeon).", "r²SCAN relaxations of forms, paths and saddles in the DFT code, 5 runs (127 to 191 atoms): 243 to 2,944 s each on 8 vCPUs (AMD EPYC 9755).", "r²SCAN single point, with a search for lower electronic states, in the DFT code, 19 runs (127 to 191 atoms): 33 to 69 s each on one H100.", "PBEsol stresses of the perfect crystal, for its lattice, in the DFT code (2 atoms): 10 s on 16 vCPUs (AMD EPYC).", "PBEsol single point, with a search for lower electronic states, in the DFT code, 6 runs (127 to 191 atoms): 20 to 25 s each on one H100.", "RPBE stresses of the perfect crystal, for its lattice, in the DFT code (2 atoms): 8 s on 16 vCPUs (AMD EPYC).", "RPBE single point, with a search for lower electronic states, in the DFT code, 6 runs (127 to 191 atoms): 18 to 27 s each on one H100.", "r²SCAN single point, with a search for lower electronic states, in the DFT code, 2 runs (128 to 192 atoms): 207 to 923 s each on 16 vCPUs (AMD EPYC).", "PBEsol single point, with a search for lower electronic states, in the DFT code, 2 runs (128 to 192 atoms): 87 to 437 s each on 16 vCPUs (AMD EPYC).", "RPBE single point, with a search for lower electronic states, in the DFT code, 2 runs (128 to 192 atoms): 80 to 378 s each on 16 vCPUs (AMD EPYC)."]}